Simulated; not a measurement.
{"formula": "CmNbO4", "space_group": "P2/c", "property": "magnetic ground state among collinear orders", "method": {"name": "r²SCAN", "program": "dft", "known_error": "On compounds of Ce, Yb and the actinides in our tests, it told rightly whether a magnet has a net moment or is an antiferromagnet in 29 of 41, and gave moments to 30 of 43 that have no magnetic order."}, "notes": ["The moments are spins alone, and a site's is that within a sphere whose radius is about 0.4 of its atom's shortest bond.", "The values with spin–orbit coupling rest on a further run, with no atom moved and the spins started along c. All the others leave it out.", "Nearly all the compounds of Cm from which the hull is built are copies of like elements' compounds, so a missing competing phase is likelier than usual.", "In a wide-gap oxide of Ti, V, Nb, Ta, Mo or W, the gap in r²SCAN is typically 0 to 15% below the measured edge of absorption, by our tests.", "With spin–orbit coupling a gap in r²SCAN is usually too narrow, so it needn't be nearer the real one than the gap without."], "caution": "Some of these results are doubtful; see the notes after them.", "structure": {"cell": {"a": 5.211, "b": 5.574, "c": 5.419, "beta": 95.84}, "sites": [["Cm", "2e", 0, 0.2398, 0.25], ["Nb", "2f", 0.5, 0.6963, 0.25], ["O", "4g", 0.258, 0.0886, 0.6045], ["O", "4g", 0.2701, 0.4391, 0.9819]], "relaxed_in": "r²SCAN", "starting_structure": "a guess, made by putting other elements into another crystal's structure, with its cell estimated from like compounds, by learned potentials and a fit to DFT's volumes"}, "values": {"magnetic_order": "antiferromagnetic", "kind_of_order_is_decided_in_this_method": true, "net_moment_μB_per_formula_unit": 0.0, "site_moments_μB": {"Cm": [6.44, -6.44]}, "with_spin_orbit": {"sizes_of_spin_moments_μB": {"Cm": 6.26}}, "without_it_on_the_same_k_points": {"sizes_of_spin_moments_μB": {"Cm": 6.44}}, "list_of_orders": [{"order": "the ground state's order (spins opposed in all of the Cm–Cm pairs at 3.81 Å, all at 3.97 Å, all at 5.21 Å and none at 5.57 Å)", "energy_meV_per_magnetic_atom": -9.3}, {"order": "spins opposed in all of the Cm–Cm pairs at 3.81 Å, all at 3.97 Å, none at 5.21 Å and none at 5.57 Å", "energy_meV_per_magnetic_atom": -9.0}, {"order": "spins opposed in all of the Cm–Cm pairs at 3.81 Å, none at 3.97 Å, all at 5.21 Å and all at 5.57 Å", "energy_meV_per_magnetic_atom": -5.9}, {"order": "spins opposed in all of the Cm–Cm pairs at 3.81 Å, none at 3.97 Å, none at 5.21 Å and all at 5.57 Å", "energy_meV_per_magnetic_atom": -5.6}, {"order": "parallel spins", "energy_meV_per_magnetic_atom": 0}]}, "ground_state": {"method": "r²SCAN", "program": "dft", "energy_above_hull_meV_per_atom": 0}, "notes_on_the_results": {"notes": ["By their coarse meshes of k-points, the list's energies can be several meV off.", "Spins are opposed in all of the Cm–Cm pairs at 3.81 Å and in all at 3.97 Å. The spins form alternating (1 0 −2) layers, 2.5 Å apart.", "This is the lowest state found from 12 collinear starts. The list's distances and energies, per Cm, are from rougher runs with fewer k-points, on the structure relaxed from parallel spins. With the full k-points, and relaxed only where that promised a gain, this state lies 9.2 meV per Cm below parallel spins. Relaxing this order promised next to no gain, so its structure is the one to which the parallel start relaxed. The list leaves out further states, from −5.3 up."]}}